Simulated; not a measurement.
{"formula": "BaAt3", "space_group": "P2_1/m", "property": "relaxed structure and formation energy", "method": {"name": "r²SCAN+rVV10", "program": "our DFT code", "known_error": "On layered crystals in our tests, it missed measured formation enthalpies by 0.08 eV per atom and volumes by 1.9% on average."}, "notes": ["The values with spin–orbit coupling rest on a further run, with no atom moved. All the others leave it out. In our tests on six compounds, our DFT code and VASP differed by 0.01 eV per atom on average in the coupling's effect on the formation energy.", "The hull is built from a list of measured and predicted phases of these elements, in the same method. Most of those were relaxed by a learned potential and then loosely by DFT, which in a few left the potential's cell as it was.", "The states at the Fermi level are averaged over about 0.1 eV.", "A label such as At1 counts that element's sites, in the structure's order.", "Nearly all the compounds of At from which the hull is built are copies of like elements' compounds, so a missing competing phase is likelier than usual.", "Spin–orbit coupling, left out unless a result names it, is strong in At. In our r²SCAN tests it raised four astatides' formation energies by 0.2 eV per At atom, lowered KAtF₄'s by as much, and narrowed the astatides' gaps by up to 0.9 eV.", "Astatine has no stable isotope, so this crystal is radioactive."], "structure": {"cell": {"a": 6.744, "b": 5.085, "c": 10.992, "beta": 98.81}, "sites": [["Ba", "2e", 0.2058, 0.25, 0.3226], ["At", "2e", 0.0913, 0.25, 0.8556], ["At", "2e", 0.5872, 0.25, 0.8558], ["At", "2e", 0.7362, 0.25, 0.4442]], "relaxed_in": "r²SCAN+rVV10", "before_relaxation": {"source": "a guess, made by putting other elements into another crystal's structure, with its cell estimated from like compounds, by learned potentials and a fit to DFT's volumes", "space_group": "P2_1/m", "cell": {"a": 6.822, "b": 5.511, "c": 10.56, "beta": 99.33}, "sites": [["Ba", "2e", 0.2028, 0.25, 0.3114], ["At", "2e", 0.0908, 0.25, 0.8602], ["At", "2e", 0.5863, 0.25, 0.859], ["At", "2e", 0.7361, 0.25, 0.447]]}}, "values": {"formation_energy_eV_per_atom": -1.36, "energy_above_hull_meV_per_atom": 4, "band_gap_eV": 0.0, "states_at_fermi_level_per_eV_per_atom": 0.12, "unenhanced_sommerfeld_coefficient_mJ_per_K2_per_mol_of_atoms": 0.27, "density_g_per_cm3": 6.84, "volume_Å3_per_atom": 46.56, "magnetic_order": "none", "formation_energy_with_spin_orbit_eV_per_atom": -1.259, "band_gap_with_spin_orbit_eV": 0.0, "states_at_fermi_level_with_spin_orbit_per_eV_per_atom": 0.14, "dimensions_of_bonding": 2, "is_polar": false, "nearest_neighbours_Å": {"At–At": 3.34, "Ba–At": 3.59}, "neighbours": {"Ba": "8 At (2 at 3.59 and 6 at 3.62 Å)", "At1": "2 At at 3.34 and 3.40 Å and 2 Ba at 3.62 Å", "At2": "2 At at 3.34 and 3.40 Å and 2 Ba at 3.62 Å", "At3": "4 Ba (2 at 3.59 and 2 at 3.62 Å)"}, "lowest_mixture_of_other_formulas": [{"formula": "BaAt2", "space_group": "Pnma", "share_of_atoms": 0.75, "formation_energy_eV_per_atom": -1.819, "structure_is_by_analogy": true}, {"formula": "At", "share_of_atoms": 0.25}], "energy_above_that_mixture_meV_per_atom": 4}, "notes_on_the_results": {"notes": ["DFT reaches this structure both by itself and after a learned potential has taken the relaxation's first steps. No distortion of lower symmetry was looked for, except any that an order of spins or orbitals brings, so the crystal may be unstable against one.", "The strongest bonds, judged by their lengths, form layers, and the shortest contact between those is At–At at 4.36 Å.", "The formation energy is relative to bcc Ba and solid At₂ (a calculated form, as the solid has never been made).", "Another structure of this formula, one built by analogy with a form of BaI₃, in space group P-1, lies 61 meV per atom above the crystal.", "The relaxed crystal is itself among the listed phases, one built by analogy with a form of BaBr₃.", "No moments survive from a start with parallel spins."]}, "run_times": {"relaxation_and_ground_state": ["The learned potential PET-MAD, first guess at the structure, which DFT may not use (8 atoms): 12 s on 4 vCPUs (Intel Xeon).", "Our DFT code, r²SCAN+rVV10 single point, 3 runs (8 atoms): from 50 s (96 k-points, light settings) to 2.1 min (24 k-points, spin-polarised) on 4 vCPUs (Intel Xeon), summing to 4.3 min.", "Our DFT code, r²SCAN+rVV10 single point (8 atoms, 96 k-points, spin-polarised, light settings): 14 s on 16 vCPUs (AMD EPYC).", "Our DFT code, r²SCAN+rVV10 relaxation, unconverged, 2 runs (8 atoms, 120 k-points): 4.3 min (30 steps) and 15 min (40 steps) on 16 vCPUs.", "Our DFT code, r²SCAN+rVV10 relaxation, 4 runs (8 atoms): from 80 s (36 k-points, 9 steps) to 6.0 min (240 k-points, 30 steps) on 16 vCPUs, summing to 18 min.", "Our DFT code, r²SCAN+rVV10 single point with band energies (8 atoms, 120 k-points, bands at 200 k-points): 30 s on 16 vCPUs (AMD EPYC).", "Our DFT code, r²SCAN+rVV10 single point with density of states (8 atoms, 64 k-points, 512-point k-mesh for the density of states): 36 s on 16 vCPUs (Intel Xeon).", "Our DFT code, r²SCAN+rVV10+SOC single point with density of states (8 atoms, 64 k-points, 512-point k-mesh for the density of states): 11 min on 16 vCPUs (Intel Xeon).", "Together these used 13 vCPU-hours."]}}